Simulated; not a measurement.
{"reaction": "TiHCpCl2 + SiH4 → TiH2CpCl + SiH3Cl", "what": "Exchange of ligands in the gas: Cl on Ti changes places with H on the Si of SiH4.", "abbreviations": {"Cp": "cyclopentadienyl, C5H5"}, "about": "One reaction of two uncharged molecules in the gas. The first is a precursor for atomic layer or chemical vapour deposition, a fragment of one or the product of its earlier exchanges, and the other a co-reactant, etchant, by-product or radical that it may meet. Such reactions run where doses overlap, and are only analogues of those on a surface. The reaction was listed by rule, so the same pair may react faster in another way, and its molecules may never have been made. Each is taken as a monomer, though some, such as BH3 and many of Al's, dimerise. Formulas show which atoms are joined, and no multiple bonds.", "method": {"program": "PySCF 2.15.1, in Gaussian basis sets with density fitting. Elements beyond Kr have scalar-relativistic core potentials, and lighter ones no relativity.", "search": "The learned potential OrbMol-v2 searched each molecule's shapes, conformers and spins. It sought the path from random guesses with the bonds half made, and by drawing the free molecules together, and followed each saddle down on both sides. Isomers of one complex are taken to interconvert freely.", "structures": "The lowest few forms of each molecule and the lowest path's saddles were relaxed in ωB97X-D3(BJ), in def2-TZVP with def2-SVP on C and H. So were that path's intermediates, and the reactants' complex and the deepest one where the potential binds them by over 34 kJ/mol, in one whole spin. That functional also gave the harmonic vibrations (by finite differences), the dipoles, the Mayer bond orders and the Hirshfeld charges, whose free atoms are spherical, spin-restricted Hartree–Fock ones.", "energies": "Single points on those structures in def2-TZVPD, with no counterpoise correction. ωB97M-V is the main method, and each molecule has the spin that is lowest in it. Open shells are unrestricted, and so is a singlet saddle, pair's complex or molecule with a partly filled d shell, where ωB97X-D3(BJ) finds that lower. Those states were tested for stability only in that functional, from which the others start. The d⁰ molecules of Cr, Ru and Os were tested too, unless a doubt says otherwise, but are taken as open shells only where all four functionals prefer that by 8 kJ/mol or more, since exact exchange favours it. Other singlet molecules are restricted and untested. r²SCAN has no exact exchange, and usually puts barriers too low. Spin–orbit coupling is left out, but for the levels of free O, OH and halogen atoms, which are from separate first-order PBE0 runs in our DFT code.", "CCSD(T)": "On restricted Hartree–Fock orbitals with a frozen core, in def2-TZVPP, plus MP2's change on going to def2-QZVPP. It isn't extrapolated to a complete basis. Transition metals' outer s and p shells, and the d shells of Ga to Br and In to I, are correlated in these valence bases with no counterpoise correction, which overbinds their saddles and complexes (by up to 26 kJ/mol, or 39%, in a few tests in MP2).", "thermal_terms": "Ideal gases at 1 bar, of rigid rotors with unscaled harmonic vibrations, each in one conformer. The entropy of modes under about 100 cm⁻¹ is damped by Grimme's formula. All the methods share these terms.", "rates": "Transition-state theory from the free reactants over each saddle, with Eckart's tunnelling. That is in series with their meeting, as hard spheres 5 Å across, and with the products' parting, by detailed balance with such a meeting (or for a single product, with its falling apart at kT/h). They're forward rates, in the limit of high pressure, with any complex in a steady state. An error of 10 kJ/mol changes one eightfold at 300 °C. The shared entropies' error can be tenfold too, and isn't in the spread."}, "known_errors": ["Against measurements on small molecules, ωB97M-V missed three of our five marks. Its reaction enthalpies are off by 7 kJ/mol on average (8%) in 27 cases with no transition metal, which passed, and by 20 (24%) in 14 with one, which missed. Its 16 rates of abstraction are off threefold on average, which passed. Its 12 other rates are off twentyfold, and their changes between like cases by 106%, which missed. The worst are its only two of transition metals: Ti(NMe2)4 with NH3 is ten million times too slow, for no known reason, and Fe(CO)4 with H2, which changes spin, 20,000 times too fast. Its 20 activation energies are off by 7 kJ/mol (42%), which missed. In that order CCSD(T), which lacks that Ti case, is off by 6%, 16%, elevenfold, eightfold and 21%. Four more cases have no calculated rate. Nearly all the rates are of silanes and germanes, and none is of Mo, W, Ru, Rh or Ir, nor of an exchange between centres, a silylation, an addition to an oxo or a transfer of O.", "In 47 random cases with a rate, most of them small, a separate search from other random starts gave one over ten times higher in 1 (2%), by 300,000 times, and over ten times lower in 2.", "DFT refines only the potential's lowest saddle for a stage, unless that fails. "], "molecules": {"TiHCpCl2": {"spin": "singlet", "reacting_bonds": ["Ti–Cl 2.21 Å, order 1.11"], "dipole_D": 4.17, "symmetry_number": 1}, "SiH4": {"spin": "singlet", "reacting_bonds": ["Si–H 1.48 Å, order 0.96"], "charges_e": ["Si +0.29"], "dipole_D": 0.0, "symmetry_number": 12}, "TiH2CpCl": {"spin": "singlet", "reacting_bonds": ["Ti–H 1.68 Å, order 0.94"], "dipole_D": 3.48, "symmetry_number": 1}, "SiH3Cl": {"spin": "singlet", "reacting_bonds": ["Si–Cl 2.05 Å, order 1.13"], "charges_e": ["Si +0.34"], "dipole_D": 1.34, "symmetry_number": 3}}, "reaction_enthalpy_at_298_K_kJ_mol": {"ωB97M-V": 99.2, "PW6B95-D3(BJ)": 108.3, "PBE0-D3(BJ)": 108.0, "r²SCAN-D4": 115.1, "CCSD(T)": 111.9, "range": "15.9 kJ/mol, 15% of their mean size", "signs": "agree"}, "of_which_zero_point_kJ_mol": -2.5, "reaction_entropy_at_298_K_J_mol_K": 20.9, "ωB97M-V_reaction_free_energy_at_1_bar_kJ_mol": {"100 °C": 91.3, "200 °C": 89.0, "300 °C": 86.6, "400 °C": 84.2}, "paths": [{"whole_spin": "singlet", "tries": 144, "path": "The lowest found. A lower one may exist.", "stages": [{"saddle_between": "the reactants' complex and the products' complex, by descents on the potential, whose saddle is like this one", "imaginary_mode_cm-1": "208i", "enthalpy_over_the_free_reactants_at_298_K_kJ_mol": {"ωB97M-V": 89.8, "PW6B95-D3(BJ)": 82.0, "PBE0-D3(BJ)": 75.5, "r²SCAN-D4": 83.5, "CCSD(T)": 87.9, "range": "14.3 kJ/mol, 17% of their mean size", "signs": "agree"}, "of_which_zero_point_kJ_mol": 8.3, "entropy_at_298_K_J_mol_K": -152.7, "parting": ["Ti–Cl 2.43 Å, order 0.57", "Si–H 1.68 Å, order 0.42"], "forming": ["Ti–H 1.74 Å, order 0.49", "Si–Cl 2.30 Å, order 0.65"], "other_bonds_between_the_two": ["Ti–Si 3.04 Å, order 0.25"], "charge_on_the_first_reactants_atoms_e": 0.05, "structure_Å": "Ti 0.00 0.00 0.00; C 1.47 1.69 0.52; H 2.49 1.72 0.14; C 1.06 1.11 1.76; H 1.70 0.57 2.46; C -0.33 1.33 1.90; H -0.96 0.97 2.72; C -0.79 2.03 0.75; H -1.82 2.30 0.54; C 0.33 2.26 -0.09; H 0.30 2.74 -1.07; Cl -1.55 -1.54 1.07; Cl -0.90 -0.08 -2.03; H 1.50 -0.28 -0.61; Si 0.45 -2.45 1.74; H -0.37 -3.23 2.71; H 0.99 -1.23 0.72; H 0.94 -3.43 0.74; H 1.51 -1.92 2.65"}], "lowest_complexes_found": [{"what": "the products' complex", "enthalpy_over_the_free_reactants_at_298_K_kJ_mol": {"ωB97M-V": 52.2, "PW6B95-D3(BJ)": 43.8, "PBE0-D3(BJ)": 32.4, "r²SCAN-D4": 43.7, "range": "19.8 kJ/mol, 46% of their mean size", "signs": "agree"}, "entropy_at_298_K_J_mol_K": -149.9, "parting": ["Ti–Cl 4.22 Å, order 0.05", "Si–H 1.75 Å, order 0.39"], "forming": ["Ti–H 1.73 Å, order 0.54", "Si–Cl 2.11 Å, order 1.05"], "other_bonds_between_the_two": ["Ti–Si 2.66 Å, order 0.48", "Ti–H 1.76 Å, order 0.41"], "charge_on_the_first_reactants_atoms_e": -0.03}]}], "rates": {"°C": [100, 200, 300, 400], "log10_rate_constant_cm3_per_molecule_and_s": {"ωB97M-V": [-27.0, -24.2, -22.3, -21.0], "PW6B95-D3(BJ)": [-25.9, -23.3, -21.6, -20.4], "PBE0-D3(BJ)": [-25.0, -22.6, -21.0, -19.9], "r²SCAN-D4": [-26.1, -23.5, -21.8, -20.5], "CCSD(T)": [-26.7, -24.0, -22.2, -20.9], "range": [2.0, 1.6, 1.3, 1.1]}, "ωB97M-V_log10_chance_per_collision": [-17.6, -14.9, -13.1, -11.8], "ωB97M-V_limited_at_300_°C_by": "a saddle", "ωB97M-V_tunnelling_factor_at_the_highest_saddle": [1.0, 1.0, 1.0, 1.0]}, "run_times": ["search over shapes, conformers and spins, with the learned potential OrbMol-v2, 4 runs (5 to 14 atoms): 12 to 65 s each on 4 vCPUs (AMD EPYC, Intel Xeon).", "ωB97X-D3(BJ) relaxations and vibrations, and single points in four functionals, in PySCF, 2 runs (14 atoms): 655 to 995 s each on 8 vCPUs (AMD EPYC).", "ωB97X-D3(BJ) relaxations and vibrations, and single points in four functionals, in PySCF, 2 runs (5 atoms): 24 to 37 s each on 4 vCPUs (AMD EPYC).", "search for a reaction's path, with the learned potential OrbMol-v2, 2 runs (19 atoms): 687 to 714 s each on 16 vCPUs (AMD EPYC).", "ωB97X-D3(BJ) saddle search and vibrations, and single points in four functionals, in PySCF (19 atoms): 2,842 s on 8 vCPUs (Intel Xeon).", "ωB97X-D3(BJ) relaxation of a complex, its vibrations, and single points in four functionals, in PySCF (19 atoms): 3,249 s on 8 vCPUs (Intel Xeon).", "CCSD(T) in a triple-zeta basis, and MP2 in that and a quadruple-zeta one, in PySCF (19 atoms): 8,320 s on 32 vCPUs (AMD EPYC).", "CCSD(T) in a triple-zeta basis, and MP2 in that and a quadruple-zeta one, in PySCF, 2 runs (14 atoms): 2,395 to 2,953 s each on 16 vCPUs (AMD EPYC, Intel Xeon).", "CCSD(T) in a triple-zeta basis, and MP2 in that and a quadruple-zeta one, in PySCF, 2 runs (5 atoms): 24 to 38 s each on 4 vCPUs (AMD EPYC)."]}